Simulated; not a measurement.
{"formula": "ScTiRh4Al2", "space_group": "P4/mmm", "property": "orbital make-up of the electronic states", "method": {"name": "r²SCAN, with Löwdin's projections of the states", "program": "our DFT code", "known_error": "In our tests on 61 crystals, our DFT code and VASP agreed within 0.05 eV on a centre and 1 point on a share nine times in ten, but another choice of orbitals often changes a share by 10 to 60% of itself, and typically moves a centre by 0.1 eV, or by 0.3 for an early metal's d and 0.7 for a metal's p."}, "notes": ["Our DFT code projects the states on free atoms' orbitals, made orthogonal by Löwdin's method, and our own script averages over energy, so counts and shares are approximate.", "A shell's centre is the mean energy of the middle 80% of its filled states, over all its element's atoms, and its marks are the means around their 10% and 90% points. Its count includes its share of the bonds, so a formally empty shell has one too.", "Energies are from the Fermi level, and states are counted down to −12 eV, or −17 for Sc 3d, Ti 3d and Al 3p. A shell may have gaps between its marks, so its centre is a mean and needn't be a level. Weight in a distant band can pull a mark far out, and the centre too.", "Densities of states are of both spins, and are converged to about 5%, except beside narrow peaks and in dips. Those at the Fermi level are averaged over about 0.1 eV, so beside a steep edge they take in its tail.", "The rest of the states lies in shells that aren't named, such as most elements' outer s, or in no orbital, as between the atoms. Most metals' empty p shells aren't projected on, so their neighbours' counts and shares take in part of that weight.", "The d shell of Sc is wide enough to take in part of the neighbours' states, so its weight in the filled states and at the Fermi level can be too high."], "structure": {"cell": {"a": 4.329, "c": 6.141}, "sites": [["Sc", "1a", 0, 0, 0], ["Ti", "1d", 0.5, 0.5, 0.5], ["Rh", "4i", 0, 0.5, 0.2583], ["Al", "1b", 0, 0, 0.5], ["Al", "1c", 0.5, 0.5, 0]], "relaxed_in": "r²SCAN", "starting_structure": "a guess, made by putting other elements into another crystal's structure, and relaxing or resizing it with learned potentials"}, "values": {"filled_shells": {"Sc 3d": {"electrons_per_atom": 1.8, "centre_eV": -3.3, "lower_mark_eV": -6.0, "upper_mark_eV": -1.0}, "Ti 3d": {"electrons_per_atom": 2.7, "centre_eV": -3.18, "lower_mark_eV": -5.5, "upper_mark_eV": -0.8}, "Rh 4d": {"electrons_per_atom": 8.4, "centre_eV": -3.48, "lower_mark_eV": -5.2, "upper_mark_eV": -2.0}, "Al 3p": {"electrons_per_atom": 2.2, "centre_eV": -3.97, "lower_mark_eV": -5.9, "upper_mark_eV": -1.2}}, "states_at_the_fermi_level_per_eV_per_atom": 0.48, "mean_states_per_eV_per_atom_in_ranges_from_the_fermi_level": {"−1.5 to 0 eV": 0.25, "−0.3 to 0 eV": 0.33, "0 to 0.3 eV": 0.75, "0 to 1.5 eV": 0.85}, "shares_at_the_fermi_level_percent": {"Rh 4d": 53, "Ti 3d": 19, "Al 3p": 15, "Sc 3d": 7, "the rest": 6}, "states_at_the_fermi_level_per_eV_per_atom_of_its_element": {"Sc 3d": 0.26, "Ti 3d": 0.73, "Rh 4d": 0.5, "Al 3p": 0.28}}, "ground_state": {"method": "r²SCAN", "program": "our DFT code", "energy_above_hull_meV_per_atom": 0, "magnetic_order": "none"}, "notes_on_the_results": {"notes": ["Within 1.5 eV of the Fermi level the density of states, per eV and atom and averaged over about 0.1 eV, is highest (1.05) at +1.30 eV. Within 1.5 eV of the Fermi level it is lowest (0.072) at −0.60 eV."]}, "run_times": {"this_property": ["Our DFT code, r²SCAN single point with density of states (8 atoms, 384 k-points, 2,475-point k-mesh for the density of states): 36 s on 4 vCPUs (AMD EPYC)."]}}